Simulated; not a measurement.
{"series": "Local modes of Mn_Ga–Be_i in wurtzite GaN, by charge", "what_changes": "the charge", "about": "These values are gathered from the members' own records, and the series may have further members that aren't given here. A pair of members is compared in the methods that have both. The methods disagree on it if two put it in opposite orders, each by more than any stated margin, and it's otherwise too close to tell if one is within that margin. Signs are counted likewise. A percentage is null where the mean size is within the margin. Agreement between methods doesn't show that they're right.", "quantities": [{"quantity": "the harmonic wavenumber of the highest local vibrational mode of the defect's light atoms and their neighbours, in cm⁻¹", "methods_and_checks": ["Plane-wave PAW DFT in VASP, by finite displacements, in cells of 64 to 224 sites. Each method relaxes the defect itself, on one fixed lattice. A mode counts as local only outside the host's phonon bands, so a defect with none may still vibrate faster than one whose mode lies in a gap between them. Another method's value is for the mode that is highest in r²SCAN, though it may not be that method's own highest. It's r²SCAN's value times their ratio, which may be from a smaller cell or fewer k-points. A small v is a vacancy. For modes of heavier atoms, r²SCAN passed a check against 45 measured lines in semiconductors, with none in an oxide. It found no mode for one. Its harmonic values of the rest were 2.0% off on average and 9% at worst, and its changes between defects in one host were 8% off, with the right sign in 269 of the 270 that were over 3%. HSE06 was about 2% off, and PBEsol and RPBE 3 to 4% too low."], "members": [{"member": "+1", "note": "In r²SCAN it lies 17% above the host's phonon bands. The light atom with the largest share is Be (67%), which is nearest to N at 1.66 Å and N at 1.66 Å.", "r²SCAN": 865.0, "HSE06": 870.0, "PBEsol": 860.0, "RPBE": 875.0}, {"member": "+2", "note": "In r²SCAN it lies 18% above the host's phonon bands. The light atom with the largest share is Be (71%), which is nearest to N at 1.64 Å and N at 1.68 Å.", "r²SCAN": 873.0, "HSE06": 891.0, "PBEsol": 850.0, "RPBE": 862.0}], "agreement": {"margin": 10.0, "all methods": {"on_each_member's_sign": {"agree": 2, "disagree": 0}, "on_each_pair's_order": {"agree": 0, "disagree": 1}}, "HSE06 against r²SCAN": {"on_each_member's_sign": {"agree": 2, "disagree": 0}, "on_each_pair's_order": {"agree": 0, "disagree": 0, "too_close_to_tell": 1}, "mean_difference": 11.5, "mean_absolute_difference_as_percent_of_the_mean_size": 1.3, "mean_absolute_difference_in_changes_between_members_as_percent_of_their_mean_size": null}, "PBEsol against r²SCAN": {"on_each_member's_sign": {"agree": 2, "disagree": 0}, "on_each_pair's_order": {"agree": 0, "disagree": 0, "too_close_to_tell": 1}, "mean_difference": -14.0, "mean_absolute_difference_as_percent_of_the_mean_size": 1.6, "mean_absolute_difference_in_changes_between_members_as_percent_of_their_mean_size": null}, "RPBE against r²SCAN": {"on_each_member's_sign": {"agree": 2, "disagree": 0}, "on_each_pair's_order": {"agree": 0, "disagree": 0, "too_close_to_tell": 1}, "mean_difference": -0.5, "mean_absolute_difference_as_percent_of_the_mean_size": 1.2, "mean_absolute_difference_in_changes_between_members_as_percent_of_their_mean_size": null}}}]}